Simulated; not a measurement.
{"series": "Adsorption of light diatomic gases on 4H-SiC(0001), with one OH on each top Si atom", "what_changes": "the molecule", "about": "These values are gathered from the members' own records, and the series may have further members that aren't given here. A pair of members is compared in the methods that have both. The methods disagree on it if two put it in opposite orders, each by more than any stated margin, and it's otherwise too close to tell if one is within that margin. Signs are counted likewise. A percentage is null where the mean size is within the margin. Agreement between methods doesn't show that they're right.", "quantities": [{"quantity": "adsorption energy, in eV", "methods_and_checks": ["Plane-wave PAW DFT, with one adsorbate in a periodic slab's cell. A learned potential proposed the poses, r²SCAN+rVV10 relaxed the best, and the other functionals took its lowest structure, which they relaxed again on metals and left as it was elsewhere, so another form may be lower in them. Each value is for the lowest structure found in which the adsorbate stays whole, counted from the clean slab and the free adsorbate, and is negative for binding. A member that reacted in every start, or in effect in its lowest structure, is missing. Reactions weren't searched for and no barrier was calculated, so a member with no remark on a lower product may be only metastable too. Members can also differ in their cell, as each one's coverage shows, and unlike surfaces in their slab's thickness and in how fully they're ended."], "members": [{"member": "H2", "note": "1.0 per nm²; no bond to the surface; its class is unchecked against measurements", "r²SCAN+rVV10": -0.05, "rev-vdW-DF2": -0.05, "RPBE-D3": -0.07, "HSE06-D3": -0.06, "ωB97M-V": -0.06}, {"member": "N2", "note": "1.0 per nm²; no bond to the surface; its class is unchecked against measurements", "r²SCAN+rVV10": -0.11, "rev-vdW-DF2": -0.09, "RPBE-D3": -0.11, "HSE06-D3": -0.11, "ωB97M-V": -0.11}, {"member": "CO", "note": "1.0 per nm²; no bond to the surface; its class is unchecked against measurements", "r²SCAN+rVV10": -0.14, "rev-vdW-DF2": -0.12, "RPBE-D3": -0.13, "HSE06-D3": -0.15, "ωB97M-V": -0.14}, {"member": "NO", "note": "1.0 per nm²; no bond to the surface; its class is unchecked against measurements", "r²SCAN+rVV10": -0.17, "rev-vdW-DF2": -0.13, "RPBE-D3": -0.13, "HSE06-D3": -0.13, "ωB97M-V": -0.15}, {"member": "O2", "note": "1.0 per nm²; no bond to the surface; its class is unchecked against measurements", "r²SCAN+rVV10": -0.13, "rev-vdW-DF2": -0.09, "RPBE-D3": -0.09, "HSE06-D3": -0.09, "ωB97M-V": -0.12}], "agreement": {"margin": 0.05, "all methods": {"on_each_member's_sign": {"agree": 4, "disagree": 0, "too_close_to_tell": 1}, "on_each_pair's_order": {"agree": 2, "disagree": 0, "too_close_to_tell": 8}}, "rev-vdW-DF2 against r²SCAN+rVV10": {"on_each_member's_sign": {"agree": 4, "disagree": 0, "too_close_to_tell": 1}, "on_each_pair's_order": {"agree": 2, "disagree": 0, "too_close_to_tell": 8}, "mean_difference": 0.024, "mean_absolute_difference_as_percent_of_the_mean_size": 20.0, "mean_absolute_difference_in_changes_between_members_as_percent_of_their_mean_size": 37.0}, "RPBE-D3 against r²SCAN+rVV10": {"on_each_member's_sign": {"agree": 4, "disagree": 0, "too_close_to_tell": 1}, "on_each_pair's_order": {"agree": 2, "disagree": 0, "too_close_to_tell": 8}, "mean_difference": 0.014, "mean_absolute_difference_as_percent_of_the_mean_size": 18.3, "mean_absolute_difference_in_changes_between_members_as_percent_of_their_mean_size": 59.3}, "HSE06-D3 against r²SCAN+rVV10": {"on_each_member's_sign": {"agree": 4, "disagree": 0, "too_close_to_tell": 1}, "on_each_pair's_order": {"agree": 2, "disagree": 0, "too_close_to_tell": 8}, "mean_difference": 0.012, "mean_absolute_difference_as_percent_of_the_mean_size": 16.7, "mean_absolute_difference_in_changes_between_members_as_percent_of_their_mean_size": 55.6}, "ωB97M-V against r²SCAN+rVV10": {"on_each_member's_sign": {"agree": 4, "disagree": 0, "too_close_to_tell": 1}, "on_each_pair's_order": {"agree": 3, "disagree": 0, "too_close_to_tell": 7}, "mean_difference": 0.004, "mean_absolute_difference_as_percent_of_the_mean_size": 6.7, "mean_absolute_difference_in_changes_between_members_as_percent_of_their_mean_size": 25.9}}}]}